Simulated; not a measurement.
{"formula": "Rb2UO2S2", "space_group": "C2/m", "property": "orbital make-up of the electronic states", "method": {"name": "r²SCAN+rVV10, with Löwdin's projections of the states", "program": "our DFT code", "known_error": "In our tests on 61 crystals, our DFT code and VASP agreed within 0.05 eV on a centre and 1 point on a share nine times in ten, but another choice of orbitals often changes a share by 10 to 60% of itself, and typically moves a centre by 0.1 eV, or by 0.3 for an early metal's d and 0.7 for a metal's p."}, "notes": ["Our DFT code projects the states on free atoms' orbitals, made orthogonal by Löwdin's method, and our own script averages over energy, so counts and shares are approximate.", "A shell's centre is the mean energy of the middle 80% of its filled states, over all its element's atoms, and its marks are the means around their 10% and 90% points. Its count includes its share of the bonds, so a formally empty shell has one too.", "What a shell has below the lowest energy that is counted, as in the 2s bands of N, O and F, is left out, so its count can be short.", "Energies are from the valence-band top, and states are counted down to −12 eV, or −17 for Rb 4p. A shell may have gaps between its marks, so its centre is a mean and needn't be a level. Weight in a distant band can pull a mark far out, and the centre too.", "In reality the 5f states of U are much changed by spin–orbit coupling and by correlation, which are left out, so their figures are only a rough guide.", "The shares of the highest filled and the lowest empty state are means over any states that are degenerate with them. Those within 0.3 eV can differ, since a flatter band nearby can outweigh that state.", "The rest of the states lies in shells that aren't named, such as most elements' outer s, or in no orbital, as between the atoms. Most metals' empty p shells aren't projected on, so their neighbours' counts and shares take in part of that weight.", "The d shell of U is wide enough to take in part of the neighbours' states, so its weight in the filled states can be too high.", "These states are calculated without spin–orbit coupling, which would split Rb 4p.", "The remaining notes are on the crystal's structure and ground state.", "The gap in r²SCAN+rVV10 is typically 20 to 30% too narrow, by our tests.", "With spin–orbit coupling a gap in r²SCAN+rVV10 is usually too narrow, so it needn't be nearer the real one than the gap without."], "values": {"filled_shells": {"Rb 4p": {"electrons_per_atom": 6.0, "centre_eV": -9.52, "lower_mark_eV": -9.8, "upper_mark_eV": -9.4}, "U 6d": {"electrons_per_atom": 2.3, "centre_eV": -3.75, "lower_mark_eV": -10.5, "upper_mark_eV": -1.2}, "U 5f": {"electrons_per_atom": 2.7, "centre_eV": -2.03, "lower_mark_eV": -3.2, "upper_mark_eV": -0.4}, "O 2p": {"electrons_per_atom": 4.4, "centre_eV": -3.4, "lower_mark_eV": -4.0, "upper_mark_eV": -1.9}, "S 3p": {"electrons_per_atom": 4.7, "centre_eV": -0.86, "lower_mark_eV": -2.1, "upper_mark_eV": -0.1}}, "shares_within_0.3_eV_of_the_valence_band_top_percent": {"S 3p": 78, "O 2p": 11, "U 5f": 5, "U 6d": 1, "the rest": 4}, "shares_within_0.3_eV_of_the_conduction_band_bottom_percent": {"U 5f": 96, "S 3p": 2, "U 6d": 1, "the rest": 1}, "shares_of_the_highest_filled_state_percent": {"S 3p": 81, "O 2p": 14, "U 6d": 3, "U 5f": 1, "the rest": 2}, "shares_of_the_lowest_empty_state_percent": {"U 5f": 97, "S 3p": 1, "the rest": 2}}, "structure": {"cell": {"a": 12.857, "b": 4.084, "c": 7.525, "beta": 119.93}, "sites": [["Rb", "4i", 0.1761, 0, 0.6936], ["U", "2a", 0, 0, 0], ["O", "4i", 0.1575, 0, 0.0668], ["S", "4i", 0.456, 0, 0.7323]], "relaxed_in": "r²SCAN+rVV10", "starting_structure": "a guess, made by putting other elements into another crystal's structure, and relaxing or resizing it with learned potentials"}, "ground_state": {"method": "r²SCAN+rVV10", "program": "our DFT code", "energy_above_hull_meV_per_atom": 0, "magnetic_order": "none"}, "notes_on_the_results": {"notes": ["The highest energy at which Rb 4p holds most of the states is −9.27 eV, and the next band begins 5.15 eV above that."]}, "run_times": {"this_property": ["Our DFT code, r²SCAN+rVV10 single point with density of states (7 atoms, 7×7×7 k-mesh, 16×16×16 k-mesh for the density of states): 47 s on 16 vCPUs (Intel Xeon)."]}}